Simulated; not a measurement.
{"formula": "Nb2Ru5B2Sb", "space_group": "P4/mbm", "property": "plasma frequency and Fermi velocity", "method": {"name": "r²SCAN", "program": "The DFT code and BoltzTraP2 26.3.1", "known_error": "In our tests on 28 metals, its plasma frequencies missed the measured ones by 13% in the median and were mostly too high, most of all in the magnets Fe and FeSn, at 1.7 and 2.6 times the measured."}, "notes": ["BoltzTraP2 interpolated the bands from 220 irreducible k-points. The sums over the Fermi surface are at 300 K, without spin–orbit coupling. The plasma frequency is Drude's, unscreened. All electrons are taken to have one mean free path λ, which isn't calculated. Correlations that make electrons heavier are left out."], "caution": "Some of these results are doubtful; see the notes after them.", "values": {"plasma_frequency_eV": 2.72, "rms_fermi_velocity_1e5_m_per_s": 4.44, "resistivity_times_mean_free_path_1e-16_ohm_m2": 31.2, "lowest_plasma_frequency_eV": 1.18, "highest_plasma_frequency_eV": 4.4, "resistivity_times_mean_free_path_along_best_axis_1e-16_ohm_m2": 12.6, "resistivity_times_mean_free_path_along_worst_axis_1e-16_ohm_m2": 118}, "structure": {"cell": {"a": 9.452, "c": 2.986}, "sites": [["Nb", "4g", 0.1756, 0.6756, 0], ["Ru", "2c", 0, 0.5, 0.5], ["Ru", "8j", 0.0703, 0.2199, 0.5], ["B", "4g", 0.3788, 0.8788, 0], ["Sb", "2a", 0, 0, 0]], "relaxed_in": "r²SCAN", "starting_structure": "a guess, made by putting other elements into another crystal's structure, and relaxing or resizing it with learned potentials"}, "ground_state": {"method": "r²SCAN", "program": "dft", "energy_above_hull_meV_per_atom": 0, "magnetic_order": "none"}, "notes_on_the_results": {"notes": ["The plasma frequency is 1.18 eV in the ab plane and 4.40 along c, with a root mean square of 2.72. On their own k-mesh, these sums have 0.19 states per eV and atom at the Fermi level.", "The resistivity times λ is 118 × 10⁻¹⁶ Ω m² in the ab plane and 12.6 along c, with a harmonic mean of 31.2.", "Its free electrons move almost only along one direction. Such a metal often opens a gap by a Peierls distortion, which needs a larger cell or less symmetry than the relaxation allows."]}, "run_times": {"this_property": ["r²SCAN single point with band energies, 5 runs (20 atoms, 162 k-points): from 10 s (bands at 45 k-points) to 70 s (bands at 320 k-points) on 16 vCPUs, summing to 2.6 min.", "BoltzTraP2, band interpolation and Boltzmann transport, 3 runs (20 atoms): from 3 s (11 bands, 45 irreducible k-points) to 4 s (12 bands, 220 irreducible k-points) on 4 vCPUs (AMD EPYC), summing to 10 s.", "Together these used 42 vCPU-minutes."]}}